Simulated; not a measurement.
{"series": "Adsorption of O3 on the H-ended close-packed faces of group IV", "what_changes": "the crystal", "about": "These values are gathered from the members' own records, and the series may have further members that aren't given here. A pair of members is compared in the methods that have both. The methods disagree on it if two put it in opposite orders, each by more than any stated margin, and it's otherwise too close to tell if one is within that margin. Signs are counted likewise. A percentage is null where the mean size is within the margin. Agreement between methods doesn't show that they're right.", "quantities": [{"quantity": "adsorption energy, in eV", "methods_and_checks": ["Plane-wave PAW DFT, with one adsorbate in a periodic slab's cell. A learned potential proposed the poses, r²SCAN+rVV10 relaxed the best, and the other functionals took its lowest structure, which they relaxed again on metals and left as it was elsewhere, so another form may be lower in them. Each value is for the lowest structure found in which the adsorbate stays whole, counted from the clean slab and the free adsorbate, and is negative for binding. A member that reacted in every start, or in effect in its lowest structure, is missing. Reactions weren't searched for and no barrier was calculated, so a member with no remark on a lower product may be only metastable too. Members can also differ in their cell, as each one's coverage shows, and unlike surfaces in their slab's thickness and in how fully they're ended."], "members": [{"member": "diamond(111), with one H on each top C atom", "note": "1.1 per nm²; no bond to the surface; its class is unchecked against measurements; its own record has a doubt", "r²SCAN+rVV10": -0.63, "rev-vdW-DF2": -0.57, "RPBE-D3": -0.6, "HSE06-D3": -0.22}, {"member": "4H-SiC(000-1), with one H on each top C atom", "note": "1.0 per nm²; no bond to the surface; its class is unchecked against measurements; its own record has a doubt", "r²SCAN+rVV10": -0.56, "rev-vdW-DF2": -0.58, "RPBE-D3": -0.57, "HSE06-D3": -0.22}, {"member": "4H-SiC(0001), with one H on each top Si atom", "note": "1.0 per nm²; no bond to the surface; the search also met a lower product of a reaction, at -7.63 eV in r²SCAN+rVV10; its class is unchecked against measurements", "r²SCAN+rVV10": -0.18, "rev-vdW-DF2": -0.16, "RPBE-D3": -0.15, "HSE06-D3": -0.14, "ωB97M-V": -0.15}, {"member": "Ge(111), with one H on each top Ge atom", "note": "0.8 per nm²; O bonded to the surface's Ge at 1.93 Å; this state may have a partly filled band, so its energy may depend more than usual on the coverage; the search also met a lower product of a reaction, at -4.70 eV in r²SCAN+rVV10; its class is unchecked against measurements; its own record has a doubt", "r²SCAN+rVV10": -0.8, "rev-vdW-DF2": -0.77, "RPBE-D3": -0.55, "HSE06-D3": -0.43, "ωB97M-V": -0.13}], "agreement": {"margin": 0.05, "all methods": {"on_each_member's_sign": {"agree": 4, "disagree": 0}, "on_each_pair's_order": {"agree": 2, "disagree": 0, "too_close_to_tell": 4}}, "rev-vdW-DF2 against r²SCAN+rVV10": {"on_each_member's_sign": {"agree": 4, "disagree": 0}, "on_each_pair's_order": {"agree": 5, "disagree": 0, "too_close_to_tell": 1}, "mean_difference": 0.0225, "mean_absolute_difference_as_percent_of_the_mean_size": 6.0, "mean_absolute_difference_in_changes_between_members_as_percent_of_their_mean_size": 13.0}, "RPBE-D3 against r²SCAN+rVV10": {"on_each_member's_sign": {"agree": 4, "disagree": 0}, "on_each_pair's_order": {"agree": 3, "disagree": 0, "too_close_to_tell": 3}, "mean_difference": 0.075, "mean_absolute_difference_as_percent_of_the_mean_size": 14.7, "mean_absolute_difference_in_changes_between_members_as_percent_of_their_mean_size": 40.4}, "HSE06-D3 against r²SCAN+rVV10": {"on_each_member's_sign": {"agree": 4, "disagree": 0}, "on_each_pair's_order": {"agree": 5, "disagree": 0, "too_close_to_tell": 1}, "mean_difference": 0.29, "mean_absolute_difference_as_percent_of_the_mean_size": 53.5, "mean_absolute_difference_in_changes_between_members_as_percent_of_their_mean_size": 59.1}, "ωB97M-V against r²SCAN+rVV10": {"on_each_member's_sign": {"agree": 2, "disagree": 0}, "on_each_pair's_order": {"agree": 0, "disagree": 0, "too_close_to_tell": 1}, "mean_difference": 0.35, "mean_absolute_difference_as_percent_of_the_mean_size": 71.4, "mean_absolute_difference_in_changes_between_members_as_percent_of_their_mean_size": 103.2}}}]}